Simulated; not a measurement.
{"formula": "MgSnTeO6", "space_group": "P-31c", "property": "phonon spectrum", "method": {"name": "harmonic phonons by finite displacements in r²SCAN", "program": "The DFT code for the forces and phonopy 4.13 for the interpolation, with our own scripts for the force constants and sums", "known_error": "In our tests of r²SCAN on insulators without moments, the highest optical frequency at Γ, without any longitudinal shift, was typically 1.3% from the measured one (91 crystals) and the entropy at 298 K 1.2% (62), with nine in ten within about 6 and 4%, but one soft polar mode was 30% too low."}, "notes": ["The force constants are from frozen waves at 4 distinct wavevectors, on a superlattice that is at least 10 Å across.", "The LO–TO splitting is from Born charges and ε∞ found by perturbation theory with r²SCAN.", "The optical frequencies at Γ are without the shift of the longitudinal modes.", "The sums over the modes are given whether or not the crystal survives to each temperature, and leave out anharmonicity and thermal expansion.", "An instability between the calculated wavevectors could be missed, as could a weak one to a uniform strain.", "The Debye temperature is that of a Debye spectrum with the same mean frequency, and can lie far from the usual one, which rests on the sound waves.", "The dispersion's lines are in the reciprocal axes of the conventional cell, and run from Γ up to the wave that doubles the primitive cell. A point with * is interpolated, which is least sure for the lowest branches, and can make a real mode imaginary. At ζ = 0 the longitudinal modes have their shift for that direction.", "The values leave out spin–orbit coupling.", "The remaining notes are on the crystal's structure and ground state.", "The gap in r²SCAN is typically 20 to 30% too narrow, by our tests."], "values": {"has_imaginary_modes": false, "highest_frequency_cm-1": 734, "optical_frequencies_at_gamma_cm-1": [79, 79, 103, 134, 138, 216, 216, 232, 232, 233, 242, 242, 272, 272, 288, 297, 301, 301, 318, 318, 324, 346, 346, 365, 365, 385, 404, 482, 482, 483, 483, 537, 538, 538, 555, 555, 556, 580, 580, 599, 599, 609, 617, 618, 652, 652, 669, 669, 684, 685, 708], "highest_longitudinal_frequency_at_gamma_cm-1": 734, "frequencies_at_zone_boundary_cm-1": {"A": [53, 53, 53, 53, 85, 85, 128, 128, 232, 232, 232, 232, 249, 249, 249, 249, 297, 297, 309, 309, 309, 309, 312, 312, 358, 358, 358, 358, 396, 396, 483, 483, 483, 483, 547, 547, 547, 547, 565, 565, 588, 588, 588, 588, 615, 615, 662, 662, 662, 662, 685, 685, 707, 707], "M": [86, 96, 101, 104, 121, 130, 176, 191, 198, 202, 225, 227, 228, 231, 235, 250, 253, 261, 269, 282, 287, 290, 307, 324, 330, 360, 364, 369, 407, 435, 492, 501, 504, 512, 513, 526, 543, 545, 573, 584, 601, 604, 605, 614, 626, 637, 640, 640, 660, 677, 684, 687, 701, 702], "L": [94, 94, 102, 102, 124, 124, 182, 182, 208, 208, 212, 212, 234, 234, 244, 244, 251, 251, 282, 282, 294, 294, 310, 310, 345, 345, 367, 367, 421, 421, 498, 498, 503, 503, 522, 522, 551, 551, 572, 572, 595, 595, 614, 614, 636, 636, 643, 643, 663, 663, 694, 694, 695, 695]}, "dispersion_cm-1": {"(ζ, 0, 0)": {"ζ = 0": [0, 0, 0, 79, 79, 103, 134, 138, 216, 216, 232, 232, 233, 242, 254, 272, 272, 288, 297, 301, 318, 318, 321, 324, 346, 365, 365, 381, 385, 404, 482, 483, 483, 491, 537, 538, 555, 555, 556, 580, 580, 599, 599, 609, 617, 618, 650, 652, 652, 669, 684, 685, 708, 734], "ζ = 1/4*": [56, 69, 91, 97, 124, 125, 130, 134, 219, 220, 223, 223, 231, 237, 242, 257, 266, 274, 281, 293, 296, 312, 315, 324, 343, 351, 369, 377, 402, 420, 490, 495, 497, 503, 522, 525, 549, 551, 557, 588, 594, 598, 607, 609, 617, 630, 646, 655, 658, 662, 687, 688, 695, 724], "ζ = 1/2": [86, 96, 101, 104, 121, 130, 176, 191, 198, 202, 225, 227, 228, 231, 235, 250, 253, 261, 269, 282, 287, 290, 307, 324, 330, 360, 364, 369, 407, 435, 492, 501, 504, 512, 513, 526, 543, 545, 573, 584, 601, 604, 605, 614, 626, 637, 640, 640, 660, 677, 684, 687, 701, 702]}, "(ζ, ζ, 0)": {"ζ = 0": [0, 0, 0, 79, 79, 103, 134, 138, 216, 216, 232, 232, 233, 242, 254, 272, 272, 288, 297, 301, 318, 318, 321, 324, 346, 365, 365, 381, 385, 404, 482, 483, 483, 491, 537, 538, 555, 555, 556, 580, 580, 599, 599, 609, 617, 618, 650, 652, 652, 669, 684, 685, 708, 734], "ζ = 1/3*": [100, 100, 115, 122, 126, 126, 172, 172, 206, 206, 212, 223, 228, 228, 234, 245, 245, 260, 289, 289, 293, 293, 299, 308, 345, 345, 359, 359, 412, 434, 490, 500, 510, 510, 528, 528, 538, 542, 574, 574, 602, 602, 616, 623, 629, 629, 637, 637, 673, 673, 683, 689, 697, 697], "ζ = 1/2": [86, 96, 101, 104, 121, 130, 176, 191, 198, 202, 225, 227, 228, 231, 235, 250, 253, 261, 269, 282, 287, 290, 307, 324, 330, 360, 364, 369, 407, 435, 492, 501, 504, 512, 513, 526, 543, 545, 573, 584, 601, 604, 605, 614, 626, 637, 640, 640, 660, 677, 684, 687, 701, 702]}, "(0, 0, ζ)": {"ζ = 0": [0, 0, 0, 79, 79, 103, 135, 138, 216, 216, 232, 232, 242, 242, 272, 272, 284, 297, 301, 301, 316, 318, 318, 324, 346, 346, 365, 365, 385, 404, 482, 482, 483, 483, 538, 538, 555, 555, 556, 576, 580, 580, 599, 599, 609, 618, 652, 652, 669, 669, 684, 685, 706, 708], "ζ = 1/4*": [28, 28, 46, 72, 72, 103, 131, 133, 222, 222, 234, 234, 241, 241, 265, 265, 288, 299, 304, 304, 314, 314, 314, 318, 351, 351, 363, 363, 389, 402, 482, 482, 484, 484, 540, 540, 553, 553, 558, 572, 582, 582, 595, 595, 611, 617, 656, 656, 667, 667, 684, 685, 706, 708], "ζ = 1/2": [53, 53, 53, 53, 85, 85, 128, 128, 232, 232, 232, 232, 249, 249, 249, 249, 297, 297, 309, 309, 309, 309, 312, 312, 358, 358, 358, 358, 396, 396, 483, 483, 483, 483, 547, 547, 547, 547, 565, 565, 588, 588, 588, 588, 615, 615, 662, 662, 662, 662, 685, 685, 707, 707]}}, "density_of_states": {"bin_width_cm-1": 40, "percent_of_modes": [0, 2, 6, 5, 3, 10, 9, 9, 5, 4, 4, 0, 8, 7, 7, 9, 7, 7, 0]}, "mean_frequency_cm-1": 401, "mean_frequency_by_element_cm-1": {"Mg": 248, "Sn": 212, "Te": 261, "O": 482}, "debye_temperature_of_the_mean_frequency_K": 770, "widest_gap_cm-1": 44, "branch_groups": [{"branches": 30, "range_cm-1": [0, 438], "kinetic_energy_percent": {"O": 46, "Mg": 20, "Sn": 18, "Te": 16}}, {"branches": 24, "range_cm-1": [482, 734], "kinetic_energy_percent": {"O": 93}}], "zero_point_energy_meV_per_atom": 74.6, "vibrational_free_energy_meV_per_atom": {"50 K": 75, "100 K": 73, "200 K": 66, "298 K": 53, "600 K": -23, "1000 K": -179}, "vibrational_entropy_J_per_K_mol_atoms": {"50 K": 0.9, "100 K": 3.5, "200 K": 10.2, "298 K": 16.5, "600 K": 31.0, "1000 K": 43.0}, "isochoric_heat_capacity_J_per_K_mol_atoms": {"50 K": 2.0, "100 K": 6.2, "200 K": 13.5, "298 K": 18.0, "600 K": 22.8, "1000 K": 24.1}, "isochoric_specific_heat_at_298_K_J_per_g_K": 0.442, "mean_on_site_force_constant_N_per_m": {"Mg": 95, "Sn": 459, "Te": 768, "O": 245}, "rms_displacement_along_one_axis_at_298_K_Å": {"Mg": 0.083, "Sn": 0.065, "Te": 0.056, "O": 0.075}, "rms_displacement_along_one_axis_at_0_K_Å": {"Mg": 0.055, "Sn": 0.032, "Te": 0.028, "O": 0.052}, "rms_displacement_by_axis_at_298_K_Å": {"Mg": {"c": 0.082, "perpendicular to c": 0.083}, "Sn": {"c": 0.08, "perpendicular to c": 0.056}, "Te": {"c": 0.063, "perpendicular to c": 0.053}, "O": {"c": 0.078, "perpendicular to c": 0.073}}}, "structure": {"cell": {"a": 5.198, "c": 9.012}, "sites": [["Mg", "2b", 0, 0, 0], ["Sn", "2c", "1/3", "2/3", 0.25], ["Te", "2d", "2/3", "1/3", 0.25], ["O", "12i", -0.0195, 0.3405, 0.1319]], "relaxed_in": "r²SCAN", "starting_structure": "a guess, made by putting other elements into a known structure and scaling its cell"}, "ground_state": {"method": "r²SCAN", "program": "dft", "energy_above_hull_meV_per_atom": 67, "magnetic_order": "none"}, "notes_on_the_results": {"notes": ["The zone's boundary is listed only where a wave doubles the cell. The softest mode there has 36% of its kinetic energy on Te, 35% on Sn and 26% on O, and moves the atoms mostly perpendicular to c.", "The remaining notes are on the crystal's structure and ground state.", "The crystal lies 67 meV per atom above another structure of this formula, one built by analogy with a form of MnSnTeO₆, in space group P321."]}, "run_times": {"this_property": ["r²SCAN single point (18 atoms, 96 k-points): 14 s on 4 vCPUs (AMD EPYC).", "r²SCAN single point, 47 runs: from 8 s (18 atoms, 96 k-points) to 41 s (36 atoms, 48 k-points) on 16 vCPUs, summing to 14 min.", "r²SCAN DFPT permittivity and Born charges with their ground state (18 atoms, 48 k-points, further k-points of its own for the field's response): 19 s on 16 vCPUs (AMD EPYC).", "phonopy, phonon spectrum and thermal properties from given force constants (18 atoms): 12 s on 4 vCPUs (Intel Xeon).", "phonopy, phonon density of states from given force constants (18 atoms): 5 s on 4 vCPUs (Intel Xeon).", "phonopy, phonon dispersion from given force constants (18 atoms): 2 s on 4 vCPUs (Intel Xeon).", "Together these used 3.9 vCPU-hours."]}}